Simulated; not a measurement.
{"material": "P-3m1 AgScSe₂(10-12) on F-43m BeSe(110)", "family": "junctions of semiconductors and insulators", "design": {"substrate": "BeSe", "film": "AgScSe2", "fit": 1}, "method": "One abrupt interface between two stoichiometric slabs in vacuum, at 0 K, with the film strained to the substrate. Indices are on the axes of each space group's standard setting. Each crystal was relaxed beforehand in r²SCAN+rVV10 in VASP. The learned potential PET-MAD ranked its faces and endings, and with D3 chose the arrangement, and but for magnetic metals and some other magnets set the film's thinning and inner displacements and each slab's far face, which DFT holds as they are. r²SCAN+rVV10 in our DFT code (PAW, 480 eV, dipole correction) relaxed up to 6 Å on each side of the interface, and the same atoms of each slab alone, for up to three pairs of endings. The values are those of the pair with the highest work of separation less the cost of its two cuts, which is the potential's less what the bare slabs gain in DFT. Band edges are those of the unstrained bulk crystals in HSE06, plus any spin–orbit shift from r²SCAN in VASP, lined up by the atoms' potentials in each slab's middle, and followed to the interface along any field there.", "check_against_measurements": {"summary": "The valence offsets were compared with published measurements on 103 pairs, whatever face was measured, and the conduction offsets on 40, many of them derived from measured gaps. They were 0.91 and 0.93 eV off (root mean square). Half of the valence offsets were within 0.38 eV, but 19 missed by over 1 eV, and the worst by 3.9 eV. Sorted afterwards, those with a face that is said to be made neutral by a partly filled plane, or with a warning of a field, did no better than predicting no change, and those with a gap of over 6 eV were about 1.2 eV off. The work and the dipole are unchecked. About a fifth of the library was added after this comparison: most of its magnets, ordered alloys and semimetals, every crystal of over 24 atoms, and those with Pr, Nd or a noble gas.", "properties": {"valence offset": {"bar": "missed, with a mean error in a change of 0.92 eV, against a bar of 0.35 and 1.76 for predicting no change", "least_change_taken_as_resolved": "0.95 eV"}, "conduction offset": {"bar": "missed, with a mean error in a change of 0.70 eV, against a bar of 0.35 and 1.42 for predicting no change", "least_change_taken_as_resolved": "0.95 eV"}}}, "known_limit": "Our DFT code often warns that a k-mesh, which is shifted off Γ, lacks the crystal's symmetry. For 107 bulk crystals with that warning, the HSE06 gaps were within 0.1 eV of VASP's. Its effect on the slabs is untested.", "warnings": ["Nothing tests how far the two crystals would react in time, or whether this interface could be grown. Other faces, endings or oxygen contents can give very different values."], "caution": "Some of these results are doubtful; see the notes after them.", "substrate": {"formula": "BeSe", "space_group": "F-43m", "lattice_lengths_A": [5.156, 5.156, 5.156], "face": "(110)", "cells_in_the_ending": 1, "outer_planes_before_relaxing": "BeSe, BeSe at 1.8 Å", "on_the_relaxed_bare_face": "each element's outermost atom lies at a depth of 0.0 Å for Se and 0.5 Å for Be", "hse06_gap_eV": 3.34, "r2scan_rvv10_gap_without_spin_orbit_coupling_eV": 3.06, "spin_orbit_coupling_included": true, "bare_ionisation_energy_eV": 6.39, "bare_electron_affinity_eV": 3.05}, "film": {"formula": "AgScSe2", "space_group": "P-3m1", "lattice_lengths_A": [3.885, 3.885, 6.591], "face": "(10-12)", "cells_in_the_ending": 1, "outer_planes_before_relaxing": "Se, AgSc at 0.3 Å, Se at 0.6 Å, Se at 2.4 Å", "on_the_relaxed_bare_face": "each element's outermost atom lies at a depth of 0.0 Å for Se, 0.5 Å for Sc and 1.1 Å for Ag", "note": "The lattice lengths are the unstrained crystal's, and the bare levels the strained film's.", "hse06_gap_eV": 1.35, "r2scan_rvv10_gap_without_spin_orbit_coupling_eV": 0.91, "spin_orbit_coupling_included": true, "bare_ionisation_energy_eV": 5.59, "bare_electron_affinity_eV": 4.24}, "fit": "3 cells of AgScSe₂(10-12) on 6 of BeSe(110), with [4-2-2-3] along [001], in 112.8 Å² and 240 atoms; the film is strained by +4.5% and −1.7% in the plane and −0.9% along its normal", "values": {"valence_offset_eV": 0.71, "conduction_offset_eV": -1.27, "work_of_separation_J_per_m2": 0.35, "shortest_distance_across_A": 2.27, "interface_dipole_eV": -0.08, "alignment": "straddling (type I), with the lower conduction edge in AgScSe₂ and the higher valence edge in AgScSe₂"}, "standard_errors": {}, "definitions": {"valence_offset_eV": "The film's valence edge less the substrate's.", "conduction_offset_eV": "The film's conduction edge less the substrate's.", "work_of_separation_J_per_m2": "The energy to part the interface into two relaxed slabs, with the film still strained.", "shortest_distance_across_A": "The shortest distance between an atom of the substrate and one of the film.", "interface_dipole_eV": "How far joining raises the film's levels against the substrate's, from where a common vacuum level puts them."}, "search": ["the learned potential PET-MAD, with D3's dispersion, relaxed 32 placings, and has a work of separation of 0.44 J/m² for this one", "BeSe ends, before relaxing and in one cell of its face, in BeSe, BeSe at 1.8 Å", "AgScSe₂ ends, before relaxing and in one cell of its face, in Se, AgSc at 0.3 Å, Se at 0.6 Å, Se at 2.4 Å"], "other_endings": [], "bonding": "shortest distance across 2.27 Å (Se–Be, the film's atom first); contacts within 1.17 times their covalent radii and 0.7 Å of both atoms' shortest: Se–Be 3.5 per nm² at 2.27–2.39 Å, Sc–Se 2.7 per nm² at 2.63–2.82 Å, Ag–Se 2.7 per nm² at 2.65–2.96 Å", "structure": {"cell_A": [[0.0, 10.311, 0.0], [-10.936, -5.156, 0.0], [0.0, 0.0, 53.76]], "symbols": "Be Se Be Se Be Se Be Se Be Se Be Se Be Se Be Se Be Se Be Se Be Se Be Se Be Se Be Se Be Se Be Se Be Se Be Se Be Se Be Se Be Se Be Se Be Se Be Se Be Se Be Se Be Se Be Se Be Se Be Se Be Se Be Se Be Se Be Se Be Se Be Se Be Se Be Se Be Se Be Se Be Se Be Se Be Se Be Se Be Se Be Se Be Se Be Se Be Se Be Se Be Se Be Se Be Se Be Se Be Se Be Se Be Se Be Se Be Se Be Se Se Ag Sc Se Se Ag Sc Se Se Ag Sc Se Se Ag Sc Se Se Ag Sc Se Se Ag Sc Se Se Ag Sc Se Se Ag Sc Se Se Ag Sc Se Se Ag Sc Se Se Ag Sc Se Se Ag Sc Se Se Ag Sc Se Se Ag Sc Se Se Ag Sc Se Se Ag Sc Se Se Ag Sc Se Se Ag Sc Se Se Ag Sc Se Se Ag Sc Se Se Ag Sc Se Se Ag Sc Se Se Ag Sc Se Se Ag Sc Se Se Ag Sc Se Se Ag Sc Se Se Ag Sc Se Se Ag Sc Se Se Ag Sc Se Se Ag Sc Se", "substrate_atoms": 120, "positions_from_the_learned_potential_A": [[-5.47, 2.21, 7.34], [-7.29, 1.21, 6.79], [-7.29, 0.01, 8.67], [-5.47, 3.87, 8.73], [-5.47, 2.57, 10.56], [-7.29, 1.28, 10.54], [-7.29, -0.0, 12.36], [-5.47, 3.87, 12.36], [-5.47, 2.58, 14.18], [-7.29, 1.29, 14.18], [-7.29, 0.0, 16.0], [-5.47, 3.87, 16.0], [-5.47, 2.58, 17.83], [-7.29, 1.29, 17.83], [-7.29, -0.01, 19.62], [-5.47, 3.87, 19.61], [-5.42, 2.54, 21.37], [-7.29, 1.33, 21.43], [-7.28, -0.28, 22.83], [-5.45, 3.89, 23.07], [-5.47, 7.36, 7.34], [-7.29, 6.36, 6.79], [-7.29, 5.17, 8.67], [-5.47, -1.28, 8.73], [-5.47, 7.73, 10.56], [-7.29, 6.44, 10.54], [-7.29, 5.16, 12.36], [-5.47, -1.29, 12.36], [-5.47, -2.58, 14.18], [-7.29, 6.44, 14.18], [-7.29, 5.16, 16.0], [-5.47, -1.29, 16.0], [-5.47, 7.73, 17.83], [-7.29, 6.44, 17.83], [-7.28, 5.17, 19.63], [-5.46, -1.29, 19.67], [-5.44, -2.56, 21.53], [-7.27, 6.51, 21.42], [-7.21, 5.23, 23.19], [-5.49, -1.28, 23.39], [-1.82, 2.21, 7.34], [-3.64, 1.21, 6.79], [-3.64, 0.01, 8.67], [-1.82, 3.87, 8.73], [-1.82, 2.57, 10.56], [-3.64, 1.28, 10.54], [-3.65, -0.0, 12.36], [-1.82, 3.87, 12.36], [-1.82, 2.58, 14.18], [-3.65, 1.29, 14.18], [-3.65, 0.0, 16.0], [-1.82, 3.87, 16.0], [-1.82, 2.58, 17.83], [-3.65, 1.29, 17.83], [-3.64, -0.01, 19.64], [-1.83, 3.88, 19.63], [-1.82, 2.53, 21.38], [-3.63, 1.26, 21.48], [-3.72, 0.02, 23.35], [-1.72, 3.73, 23.21], [-1.82, 7.36, 7.34], [-3.64, 6.36, 6.79], [-3.64, 5.17, 8.67], [-1.82, 9.03, 8.73], [-1.82, 7.73, 10.56], [-3.64, 6.44, 10.54], [-3.65, 5.16, 12.36], [-1.82, 9.02, 12.36], [-1.82, 7.73, 14.18], [-3.65, 6.44, 14.18], [-3.65, 5.16, 16.0], [-1.82, 9.02, 16.0], [-1.82, 7.73, 17.83], [-3.65, 6.44, 17.83], [-3.65, 5.17, 19.67], [-1.82, 9.01, 19.64], [-1.9, 7.73, 21.47], [-3.64, 6.41, 21.56], [-3.54, 4.99, 23.34], [-1.96, 8.92, 23.3], [-9.11, -2.95, 7.34], [-10.93, -3.95, 6.79], [-10.93, -5.14, 8.67], [-9.11, -1.28, 8.73], [-9.11, -2.58, 10.56], [-10.94, -3.88, 10.54], [-10.94, 5.16, 12.36], [-9.11, -1.29, 12.36], [-9.11, -2.58, 14.18], [-10.94, -3.87, 14.18], [-10.94, -5.16, 16.0], [-9.11, -1.29, 16.0], [-9.11, -2.58, 17.83], [-10.94, -3.87, 17.83], [-0.0, 10.31, 19.64], [-9.13, -1.28, 19.63], [-9.13, -2.59, 21.43], [-0.03, 1.28, 21.47], [-0.18, 10.2, 23.25], [-9.05, -1.37, 23.31], [-9.11, 2.21, 7.34], [-10.93, 1.21, 6.79], [-10.93, 0.01, 8.67], [-9.11, 3.87, 8.73], [-9.11, 2.57, 10.56], [-10.94, 1.28, 10.54], [-10.94, -0.0, 12.36], [-9.11, 3.87, 12.36], [-9.11, 2.58, 14.18], [-10.94, 1.29, 14.18], [-10.94, -0.0, 16.0], [-9.11, 3.87, 16.0], [-9.11, 2.58, 17.83], [-10.94, 1.29, 17.83], [-0.01, 5.17, 19.62], [-9.11, 3.88, 19.62], [-9.11, 2.6, 21.42], [-0.01, 6.49, 21.46], [-10.85, -0.35, 22.78], [-9.17, 4.02, 23.11], [-9.5, 4.84, 46.97], [-7.94, -2.43, 46.05], [-8.43, 2.39, 46.58], [-0.09, 6.79, 46.92], [-6.66, 6.1, 44.62], [-4.94, -1.73, 44.49], [-9.28, 5.28, 44.4], [-8.23, 2.72, 44.0], [-7.52, -1.16, 42.31], [-10.09, 3.17, 41.99], [-6.45, 6.6, 41.99], [-9.02, 5.77, 41.67], [-1.12, 8.77, 39.98], [-7.34, 4.5, 39.66], [-7.34, -0.66, 39.66], [-6.26, 7.1, 39.34], [-9.31, 4.95, 37.64], [-8.23, -2.76, 37.33], [-8.23, 2.4, 37.32], [-10.8, 1.56, 37.01], [-10.2, -2.31, 35.31], [-5.48, -1.43, 34.99], [-9.13, 5.45, 34.99], [-8.05, 2.9, 34.67], [-7.45, -0.98, 32.98], [-10.02, 3.34, 32.66], [-6.37, 6.78, 32.66], [-8.94, 5.95, 32.34], [-1.05, 8.95, 30.64], [-7.26, 4.68, 30.33], [-7.26, -0.48, 30.32], [-6.18, 7.25, 29.96], [-9.11, 5.03, 28.28], [-8.37, -2.7, 27.84], [-8.08, 2.39, 28.05], [-10.79, 1.97, 27.61], [-10.39, -1.58, 26.47], [-9.26, 0.47, 25.58], [-8.97, 4.68, 25.65], [-7.65, 2.4, 25.5], [-2.21, 1.4, 46.97], [-0.65, 4.45, 46.05], [-1.14, 9.27, 46.58], [-3.74, 8.51, 46.92], [-10.31, -2.49, 44.62], [-8.59, -0.01, 44.49], [-1.99, 1.85, 44.4], [-0.94, 9.6, 44.0], [-0.23, 5.72, 42.31], [-2.8, -0.27, 41.99], [-10.09, -1.99, 41.99], [-1.73, 2.33, 41.67], [-4.77, 0.18, 39.98], [-0.05, 1.06, 39.66], [-0.05, 6.22, 39.66], [-9.91, -1.49, 39.34], [-2.02, 1.51, 37.64], [-0.94, 4.11, 37.33], [-0.94, 9.27, 37.32], [-3.51, 8.44, 37.01], [-2.91, 4.56, 35.31], [-9.12, 0.29, 34.99], [-1.83, 2.01, 34.99], [-0.76, 9.77, 34.67], [-0.16, 5.9, 32.98], [-2.73, -0.09, 32.66], [-10.02, -1.81, 32.66], [-1.65, 2.51, 32.34], [-4.69, 0.36, 30.64], [-10.91, -3.92, 30.33], [-10.91, 1.24, 30.32], [-9.83, -1.27, 30.08], [-1.96, 1.73, 28.37], [-1.07, 4.51, 28.22], [-0.84, 9.58, 27.98], [-3.41, 8.62, 27.61], [-3.19, 5.19, 25.7], [-1.82, 7.54, 25.57], [-1.75, 2.72, 25.82], [-0.41, 0.44, 25.44], [-5.85, 3.12, 46.97], [-4.29, 6.17, 46.05], [-4.79, 0.68, 46.58], [-7.38, -0.09, 46.92], [-3.02, 4.38, 44.62], [-1.3, 6.87, 44.49], [-5.63, 3.56, 44.4], [-4.58, 1.0, 44.0], [-3.88, 7.44, 42.31], [-6.45, 1.45, 41.99], [-2.8, 4.89, 41.99], [-5.37, 4.05, 41.67], [-8.41, 1.9, 39.98], [-3.69, 2.78, 39.66], [-3.69, 7.94, 39.66], [-2.62, 5.38, 39.34], [-5.66, 3.23, 37.64], [-4.59, 5.83, 37.33], [-4.59, 0.68, 37.32], [-7.16, -0.16, 37.01], [-6.55, 6.28, 35.31], [-1.83, 7.17, 34.99], [-5.48, 3.73, 34.99], [-4.4, 1.18, 34.67], [-3.8, 7.61, 32.98], [-6.37, 1.63, 32.66], [-2.73, 5.06, 32.66], [-5.3, 4.23, 32.34], [-8.34, 2.07, 30.64], [-3.62, 2.96, 30.33], [-3.62, 8.12, 30.32], [-2.58, 5.6, 30.01], [-5.52, 3.34, 28.31], [-4.65, 6.01, 27.92], [-4.44, 0.78, 27.94], [-6.99, -0.16, 27.72], [-6.87, 6.05, 25.28], [-5.76, -1.91, 26.02], [-5.37, 3.66, 25.67], [-4.0, 1.34, 25.28]], "relaxed_positions_A": [[-5.47, 2.21, 7.34], [-7.29, 1.21, 6.79], [-7.29, 0.01, 8.67], [-5.47, 3.87, 8.73], [-5.47, 2.57, 10.56], [-7.29, 1.28, 10.54], [-7.29, 0.0, 12.36], [-5.47, 3.87, 12.36], [-5.47, 2.58, 14.18], [-7.29, 1.29, 14.18], [-7.29, 0.0, 16.0], [-5.47, 3.87, 16.0], [-5.47, 2.58, 17.83], [-7.29, 1.29, 17.83], [-7.29, -0.02, 19.62], [-5.46, 3.87, 19.61], [-5.42, 2.53, 21.38], [-7.29, 1.32, 21.43], [-7.29, -0.28, 22.86], [-5.44, 3.87, 23.07], [-5.47, 7.36, 7.34], [-7.29, 6.36, 6.79], [-7.29, 5.17, 8.67], [-5.47, -1.28, 8.73], [-5.47, 7.73, 10.56], [-7.29, 6.44, 10.54], [-7.29, 5.16, 12.36], [-5.47, -1.29, 12.36], [-5.47, -2.58, 14.18], [-7.29, 6.44, 14.18], [-7.29, 5.16, 16.0], [-5.47, -1.29, 16.0], [-5.47, 7.73, 17.83], [-7.29, 6.44, 17.83], [-7.28, 5.16, 19.64], [-5.46, -1.3, 19.67], [-5.44, -2.56, 21.54], [-7.27, 6.5, 21.43], [-7.2, 5.21, 23.2], [-5.49, -1.28, 23.4], [-1.82, 2.21, 7.34], [-3.64, 1.21, 6.79], [-3.64, 0.01, 8.67], [-1.82, 3.87, 8.73], [-1.82, 2.57, 10.56], [-3.64, 1.28, 10.54], [-3.65, 0.0, 12.36], [-1.82, 3.87, 12.36], [-1.82, 2.58, 14.18], [-3.65, 1.29, 14.18], [-3.65, 0.0, 16.0], [-1.82, 3.87, 16.0], [-1.82, 2.58, 17.83], [-3.65, 1.29, 17.83], [-3.64, -0.01, 19.65], [-1.83, 3.88, 19.63], [-1.82, 2.53, 21.4], [-3.64, 1.25, 21.48], [-3.73, 0.02, 23.37], [-1.72, 3.73, 23.23], [-1.82, 7.36, 7.34], [-3.64, 6.36, 6.79], [-3.64, 5.17, 8.67], [-1.82, 9.03, 8.73], [-1.82, 7.73, 10.56], [-3.64, 6.44, 10.54], [-3.65, 5.16, 12.36], [-1.82, 9.02, 12.36], [-1.82, 7.73, 14.18], [-3.65, 6.44, 14.18], [-3.65, 5.16, 16.0], [-1.82, 9.02, 16.0], [-1.82, 7.73, 17.83], [-3.65, 6.44, 17.83], [-3.65, 5.16, 19.67], [-1.83, 9.01, 19.64], [-1.9, 7.73, 21.47], [-3.65, 6.41, 21.56], [-3.54, 4.99, 23.36], [-1.96, 8.91, 23.3], [-9.11, -2.95, 7.34], [-10.93, -3.95, 6.79], [-10.93, -5.14, 8.67], [-9.11, -1.28, 8.73], [-9.11, -2.58, 10.56], [-10.94, -3.88, 10.54], [-10.94, 5.16, 12.36], [-9.11, -1.29, 12.36], [-9.11, -2.58, 14.18], [-10.94, -3.87, 14.18], [-10.94, -5.16, 16.0], [-9.11, -1.29, 16.0], [-9.11, -2.58, 17.83], [-10.94, -3.87, 17.83], [-0.01, 10.3, 19.65], [-9.13, -1.29, 19.63], [-9.13, -2.6, 21.43], [-0.03, 1.27, 21.48], [-0.18, 10.19, 23.27], [-9.06, -1.38, 23.31], [-9.11, 2.21, 7.34], [-10.93, 1.21, 6.79], [-10.93, 0.01, 8.67], [-9.11, 3.87, 8.73], [-9.11, 2.57, 10.56], [-10.94, 1.28, 10.54], [-10.94, 0.0, 12.36], [-9.11, 3.87, 12.36], [-9.11, 2.58, 14.18], [-10.94, 1.29, 14.18], [-10.94, 0.0, 16.0], [-9.11, 3.87, 16.0], [-9.11, 2.58, 17.83], [-10.94, 1.29, 17.83], [-0.01, 5.16, 19.62], [-9.11, 3.87, 19.62], [-9.12, 2.59, 21.43], [-0.01, 6.48, 21.46], [-10.85, -0.34, 22.82], [-9.17, 4.01, 23.13], [-9.49, 4.86, 47.0], [-7.93, -2.4, 46.08], [-8.43, 2.42, 46.61], [-0.08, 6.81, 46.95], [-6.66, 6.12, 44.65], [-4.93, -1.7, 44.52], [-9.27, 5.31, 44.43], [-8.22, 2.74, 44.03], [-7.51, -1.13, 42.34], [-10.09, 3.19, 42.02], [-6.44, 6.63, 42.02], [-9.01, 5.79, 41.7], [-1.12, 8.79, 40.01], [-7.33, 4.52, 39.69], [-7.33, -0.63, 39.69], [-6.26, 7.13, 39.37], [-9.3, 4.97, 37.67], [-8.22, -2.74, 37.36], [-8.23, 2.42, 37.35], [-10.79, 1.59, 37.04], [-10.19, -2.29, 35.34], [-5.47, -1.4, 35.02], [-9.12, 5.47, 35.02], [-8.04, 2.92, 34.7], [-7.44, -0.95, 33.01], [-10.01, 3.37, 32.69], [-6.36, 6.81, 32.69], [-8.93, 5.97, 32.37], [-1.04, 8.97, 30.67], [-7.26, 4.7, 30.36], [-7.26, -0.45, 30.35], [-6.18, 7.28, 29.99], [-9.08, 5.05, 28.3], [-8.37, -2.69, 27.82], [-8.06, 2.41, 28.08], [-10.79, 1.99, 27.65], [-10.39, -1.54, 26.47], [-9.28, 0.51, 25.58], [-8.95, 4.71, 25.67], [-7.66, 2.42, 25.52], [-2.2, 1.43, 47.0], [-0.64, 4.47, 46.08], [-1.14, 9.29, 46.61], [-3.73, 8.53, 46.95], [-10.3, -2.47, 44.65], [-8.58, 0.02, 44.52], [-1.98, 1.87, 44.43], [-0.93, 9.62, 44.03], [-0.22, 5.74, 42.34], [-2.79, -0.25, 42.02], [-10.09, -1.96, 42.02], [-1.72, 2.36, 41.7], [-4.76, 0.2, 40.01], [-0.04, 1.09, 39.69], [-0.04, 6.24, 39.69], [-9.9, -1.47, 39.37], [-2.01, 1.53, 37.67], [-0.93, 4.14, 37.36], [-0.93, 9.29, 37.35], [-3.5, 8.46, 37.04], [-2.9, 4.59, 35.34], [-9.12, 0.32, 35.02], [-1.83, 2.04, 35.02], [-0.75, 9.79, 34.7], [-0.15, 5.92, 33.01], [-2.72, -0.07, 32.69], [-10.01, -1.79, 32.69], [-1.64, 2.54, 32.37], [-4.69, 0.38, 30.67], [-10.9, -3.89, 30.36], [-10.9, 1.27, 30.35], [-9.82, -1.25, 30.1], [-1.96, 1.74, 28.42], [-1.06, 4.52, 28.25], [-0.84, 9.59, 28.03], [-3.41, 8.64, 27.63], [-3.2, 5.21, 25.72], [-1.79, 7.54, 25.57], [-1.73, 2.73, 25.87], [-0.41, 0.44, 25.46], [-5.85, 3.14, 47.0], [-4.29, 6.19, 46.08], [-4.78, 0.7, 46.61], [-7.37, -0.06, 46.95], [-3.01, 4.4, 44.65], [-1.29, 6.89, 44.52], [-5.62, 3.59, 44.43], [-4.58, 1.03, 44.03], [-3.87, 7.46, 42.34], [-6.44, 1.47, 42.02], [-2.79, 4.91, 42.02], [-5.36, 4.08, 41.7], [-8.41, 1.92, 40.01], [-3.69, 2.8, 39.69], [-3.69, 7.96, 39.69], [-2.61, 5.41, 39.37], [-5.65, 3.25, 37.67], [-4.58, 5.86, 37.36], [-4.58, 0.7, 37.35], [-7.15, -0.13, 37.04], [-6.55, 6.31, 35.34], [-1.83, 7.19, 35.02], [-5.47, 3.75, 35.02], [-4.4, 1.2, 34.7], [-3.79, 7.64, 33.01], [-6.36, 1.65, 32.69], [-2.72, 5.09, 32.69], [-5.29, 4.25, 32.37], [-8.33, 2.1, 30.67], [-3.61, 2.98, 30.36], [-3.61, 8.14, 30.35], [-2.58, 5.62, 30.04], [-5.51, 3.36, 28.34], [-4.68, 6.06, 27.92], [-4.43, 0.79, 27.98], [-6.98, -0.14, 27.75], [-6.85, 6.06, 25.29], [-5.78, -1.9, 26.06], [-5.36, 3.66, 25.7], [-4.01, 1.35, 25.3]], "largest_force_eV_per_A": 0.028}, "notes_on_the_results": {"warnings": ["Alone, the slab of AgScSe₂ has rearranged, moving an atom of Ag by 1.9 Å. Its bare levels are that slab's, and the work is measured against it."]}, "run_times": ["structure search with the learned potential PET-MAD and D3 (240 atoms): 479 s on 16 vCPUs (Intel Xeon).", "r²SCAN+rVV10 potentials and edges of a bulk crystal in our DFT code, 2 runs (2 to 4 atoms): 3 to 5 s each on 16 vCPUs (AMD EPYC, Intel Xeon).", "HSE06 band edges of a bulk crystal in our DFT code, 2 runs (2 to 4 atoms): 9 to 14 s each on 16 vCPUs (AMD EPYC).", "r²SCAN+rVV10 relaxation of a slab in our DFT code, 3 runs (120 to 240 atoms): 90 to 913 s each on 16 vCPUs (AMD EPYC, Intel Xeon).", "r²SCAN+rVV10 single point of a slab in our DFT code, 3 runs (120 to 240 atoms): 42 to 231 s each on 16 vCPUs (AMD EPYC)."]}